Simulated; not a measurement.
{"material": "Cmcm ScGe₂(010) on I4/mmm Ca₄Sb₂O(001)", "family": "metals on semiconductors and insulators", "design": {"substrate": "Ca4Sb2O", "film": "ScGe2", "fit": 1}, "method": "One abrupt interface between two stoichiometric slabs in vacuum, at 0 K, with the film strained to the substrate. Indices are on the axes of each space group's standard setting. Each crystal was relaxed beforehand in r²SCAN+rVV10 in VASP. The learned potential PET-MAD ranked its faces and endings, and with D3 chose the arrangement, and but for magnetic metals and some other magnets set the film's thinning and inner displacements and each slab's far face, which DFT holds as they are. r²SCAN+rVV10 in our DFT code (PAW, 480 eV, dipole correction) relaxed up to 6 Å on each side of the interface, and the same atoms of each slab alone, for up to three pairs of endings. The values are those of the pair with the highest work of separation less the cost of its two cuts, which is the potential's less what the bare slabs gain in DFT. Band edges are those of the unstrained bulk crystals in HSE06, plus any spin–orbit shift from r²SCAN in VASP, lined up by the atoms' potentials in each slab's middle, and followed to the interface along any field there.", "check_against_measurements": {"summary": "The barriers were compared with published measurements on 249 pairs, whatever face was measured and with a pair's two barriers related by its measured gap, and were 0.45 eV off for electrons and 0.53 for holes (root mean square), with the largest misses on wide gaps. Their differences between two substrates under one metal beat predicting none, though for electrons only narrowly without the gaps of over 5 eV, but those between two metals on one substrate didn't: they were 0.44 eV off against 0.38, though 70% of those measured at 0.2 eV or more had the right sign. The works were compared with those of 62 pairs, mostly from liquid drops on ceramics or glass and then raised by 28% (the median by which the solid metals' calculated surface energies exceed their liquids' measured surface tensions), and were 0.76 J/m² too high on average, most of all on nitrides, SiC and diamond, and their differences were worse than predicting none (1.04 against 0.54 J/m²). The dipole is unchecked. Where two metals' barriers were calculated to differ by 0.65 eV or more, the measured difference was typically a third of that, so a ranking of metals is the calculation's, and may not hold in real contacts. The 25 electron barriers that were calculated at 0.6 eV or less, with 1.5 eV or more for holes, were 0.5 eV too low on average. About a fifth of the library was added after this comparison: most of its magnets, ordered alloys and semimetals, every crystal of over 24 atoms, and those with Pr, Nd or a noble gas. Eleven electron barriers with those metals, seven of them Cr's, were then 0.77 eV off, or 0.43 without Cr on BN, which was 2.2 eV too low. Three more were stopped unfinished.", "properties": {"electron barrier": {"bar": "missed, with an error in a change of substrate of 0.63 eV, against a bar of 0.40 and 1.31 for predicting no change", "least_change_taken_as_resolved": "0.65 eV"}, "hole barrier": {"bar": "missed, with an error in a change of substrate of 0.80 eV, against a bar of 0.40 and 1.71 for predicting no change", "least_change_taken_as_resolved": "0.8 eV"}}, "failed": {"a barrier's change between two metals on one substrate": "an error of 0.44 eV, against a bar of 0.40 and 0.38 for predicting no change", "work of separation": "an error in a change of 1.04 J/m², against a bar of 0.45 and 0.54 for predicting no change"}}, "known_limit": "Against measurements of liquid metals on crystals with a gap, this method's works of separation did worse than predicting no change. They are those of ideal, clean faces, and can be many times the measured ones, above all on diamond, SiC and nitrides. Our DFT code often warns that a k-mesh, which is shifted off Γ, lacks the crystal's symmetry. For 107 bulk crystals with that warning, the HSE06 gaps were within 0.1 eV of VASP's. Its effect on the slabs is untested.", "warnings": ["Nothing tests how far the two crystals would react in time, or whether this interface could be grown. Other faces, endings or oxygen contents can give very different values."], "substrate": {"formula": "Ca4Sb2O", "space_group": "I4/mmm", "lattice_lengths_A": [4.679, 4.679, 16.253], "face": "(001)", "cells_in_the_ending": 1, "outer_planes_before_relaxing": "Ca, Sb at 0.4 Å, Ca₂O at 2.7 Å", "on_the_relaxed_bare_face": "each element's outermost atom lies at a depth of 0.0 Å for Ca, 0.2 Å for Sb and 2.5 Å for O", "hse06_gap_eV": 1.36, "r2scan_rvv10_gap_without_spin_orbit_coupling_eV": 1.24, "spin_orbit_coupling_included": true, "bare_ionisation_energy_eV": 4.02, "bare_electron_affinity_eV": 2.66}, "film": {"formula": "ScGe2", "space_group": "Cmcm", "lattice_lengths_A": [3.868, 14.955, 3.777], "face": "(010)", "cells_in_the_ending": 1, "outer_planes_before_relaxing": "Ge₂, Sc at 2.2 Å, Ge at 2.9 Å", "on_the_relaxed_bare_face": "each element's outermost atom lies at a depth of 0.0 Å for Ge and 2.3 Å for Sc", "note": "The lattice lengths are the unstrained crystal's, and the bare levels the strained film's.", "bare_work_function_eV": 5.12}, "fit": "8 cells of ScGe₂(010) on 5 of Ca₄Sb₂O(001), with [10-1] along [2-10], in 109.5 Å² and 201 atoms; the film is strained by −2.1% and −4.4% in the plane and +3.3% along its normal", "values": {"electron_barrier_eV": 0.63, "hole_barrier_eV": 0.73, "work_of_separation_J_per_m2": 1.06, "shortest_distance_across_A": 2.82, "interface_dipole_eV": 1.83}, "standard_errors": {}, "definitions": {"electron_barrier_eV": "The substrate's conduction edge less the Fermi level.", "hole_barrier_eV": "The Fermi level less the substrate's valence edge.", "work_of_separation_J_per_m2": "The energy to part the interface into two relaxed slabs, with the film still strained.", "shortest_distance_across_A": "The shortest distance between an atom of the substrate and one of the film.", "interface_dipole_eV": "How far joining raises the film's levels against the substrate's, from where a common vacuum level puts them."}, "search": ["the learned potential PET-MAD, with D3's dispersion, relaxed 32 placings of 2 pairs of endings, and has a work of separation of 0.96 J/m² for this one", "Ca₄Sb₂O ends, before relaxing and in one cell of its face, in Ca, Sb at 0.4 Å, Ca₂O at 2.7 Å", "ScGe₂ ends, before relaxing and in one cell of its face, in Ge₂, Sc at 2.2 Å, Ge at 2.9 Å"], "other_endings": ["in the same DFT with ScGe₂ ending in Sc, Ge at 0.7 Å, Ge at 2.4 Å, which ranks 0.33 J/m² behind: electron barrier −0.03 eV, hole barrier 1.40 eV, dipole +1.39 eV and work of separation 0.71 J/m², with a bare work function of 4.01 eV for ScGe₂ and Sc–Sb nearest across (its joined cell's furthest atom, of Sc, moved 0.80 Å; less sure, for charge in r²SCAN's own bands, a negative barrier and a rearranged bare slab)"], "bonding": "shortest distance across 2.82 Å (Ge–Sb, the film's atom first); contacts within 1.17 times their covalent radii and 0.7 Å of both atoms' shortest: Ge–Sb 3.7 per nm² at 2.82–2.84 Å, Ge–Ca 14.6 per nm² at 2.92–3.46 Å", "structure": {"cell_A": [[4.679, 9.358, 0.0], [-9.358, 4.679, 0.0], [0.0, 0.0, 50.4]], "symbols": "Ca Sb Ca Ca O Sb Ca Ca Sb Ca Ca O Sb Ca Ca Sb Ca Ca O Sb Ca Ca Sb Ca Ca O Sb Ca Ca Sb Ca Ca O Sb Ca Ca Sb Ca Ca O Sb Ca Ca Sb Ca Ca O Sb Ca Ca Sb Ca Ca O Sb Ca Ca Sb Ca Ca O Sb Ca Ca Sb Ca Ca O Sb Ca Ca Sb Ca Ca O Sb Ca Ca Sb Ca Ca O Sb Ca Ca Sb Ca Ca O Sb Ca Ca Sb Ca Ca O Sb Ca Ca Sb Ca Ca O Sb Ca Sc Ge Ge Sc Ge Ge Sc Ge Ge Sc Ge Ge Sc Ge Ge Sc Ge Ge Sc Ge Ge Sc Ge Ge Sc Ge Ge Sc Ge Ge Sc Ge Ge Sc Ge Ge Sc Ge Ge Sc Ge Ge Sc Ge Ge Sc Ge Ge Sc Ge Ge Sc Ge Ge Sc Ge Ge Sc Ge Ge Sc Ge Ge Sc Ge Ge Sc Ge Ge Sc Ge Ge Sc Ge Ge Sc Ge Ge Sc Ge Ge Sc Ge Ge Sc Ge Ge Sc Ge Ge Sc Ge Ge Sc Ge Ge", "substrate_atoms": 105, "positions_from_the_learned_potential_A": [[-4.68, 4.68, 6.73], [-2.34, 7.02, 6.96], [-2.34, 9.35, 9.25], [0.0, 7.02, 9.25], [-0.0, 9.36, 9.19], [-2.34, 7.02, 11.52], [-0.0, 9.36, 11.94], [-2.34, 7.02, 14.7], [-0.0, 9.36, 15.12], [-0.0, 7.02, 17.38], [-2.34, 9.36, 17.38], [-2.34, 7.02, 17.38], [-0.0, 9.36, 19.65], [-2.34, 7.02, 20.07], [-4.68, 4.68, 22.82], [-2.34, 7.02, 23.24], [-2.34, 4.67, 25.51], [-4.68, 7.02, 25.47], [-4.66, 4.67, 25.42], [-2.4, 7.06, 27.74], [-0.09, 9.43, 28.09], [-4.68, 9.36, 6.73], [-2.34, 11.7, 6.96], [-7.02, 4.68, 9.25], [0.0, 11.7, 9.25], [-4.68, 4.68, 9.19], [-2.34, 11.7, 11.52], [-4.68, 4.68, 11.94], [-2.34, 11.7, 14.7], [-4.68, 4.68, 15.12], [-0.0, 11.7, 17.38], [-7.02, 4.68, 17.38], [-2.34, 11.7, 17.38], [-4.68, 4.68, 19.65], [-2.34, 11.7, 20.07], [-4.68, 9.36, 22.82], [-2.34, 11.7, 23.24], [-2.35, 9.37, 25.43], [-4.66, 11.7, 25.43], [-4.69, 9.36, 25.41], [-2.34, 11.7, 27.59], [-4.76, 4.58, 28.08], [-4.68, 14.04, 6.73], [-7.02, 7.02, 6.96], [-7.02, 9.35, 9.25], [-4.68, 7.02, 9.25], [-4.68, 9.36, 9.19], [-7.02, 7.02, 11.52], [-4.68, 9.36, 11.94], [-7.02, 7.02, 14.7], [-4.68, 9.36, 15.12], [-4.68, 7.02, 17.38], [2.34, 4.68, 17.38], [-7.02, 7.02, 17.38], [-4.68, 9.36, 19.65], [-7.02, 7.02, 20.07], [-9.36, 4.68, 22.82], [-7.02, 7.02, 23.24], [-7.01, 4.66, 25.42], [0.01, 2.34, 25.5], [0.0, 0.01, 25.43], [-6.96, 6.97, 27.74], [-4.59, 9.45, 28.09], [0.0, 4.68, 6.73], [2.34, 7.02, 6.96], [2.34, 9.35, 9.25], [-4.68, 11.7, 9.25], [-4.68, 14.04, 9.19], [2.34, 7.02, 11.52], [4.68, 9.36, 11.94], [2.34, 7.02, 14.7], [4.68, 9.36, 15.12], [-4.68, 11.7, 17.38], [2.34, 9.36, 17.38], [2.34, 7.02, 17.38], [4.68, 9.36, 19.65], [2.34, 7.02, 20.07], [0.0, 4.68, 22.82], [2.34, 7.02, 23.24], [-7.01, 9.36, 25.51], [-0.0, 7.02, 25.51], [0.0, 4.68, 25.51], [2.39, 7.07, 27.74], [-4.59, 13.96, 28.07], [0.0, 9.36, 6.73], [-2.34, 2.34, 6.96], [-2.34, 4.68, 9.25], [0.0, 2.34, 9.25], [-0.0, 4.68, 9.19], [-2.34, 2.34, 11.52], [-0.0, 4.68, 11.94], [-2.34, 2.34, 14.7], [-0.0, 4.68, 15.12], [-0.0, 2.34, 17.38], [-2.34, 4.68, 17.38], [-2.34, 2.34, 17.38], [-0.0, 4.68, 19.65], [-2.34, 2.34, 20.07], [0.0, 9.36, 22.82], [-2.34, 2.34, 23.24], [2.34, 9.36, 25.47], [-0.02, 11.68, 25.43], [-0.0, 9.34, 25.42], [-2.39, 2.28, 27.74], [0.0, 4.67, 28.31], [-4.7, 12.85, 43.67], [-8.21, 5.83, 43.32], [-7.62, 4.07, 41.53], [-6.45, 6.41, 40.74], [-8.21, 5.82, 38.55], [-5.86, 4.65, 38.5], [-7.62, 4.07, 36.29], [-0.6, 0.56, 35.5], [-5.88, 4.67, 33.82], [-8.23, 5.83, 33.05], [-6.49, 6.43, 30.43], [-7.61, 4.09, 30.8], [-7.04, 8.17, 43.67], [-5.87, 10.51, 43.32], [-5.28, 8.75, 41.53], [-4.11, 11.09, 40.74], [-5.87, 10.5, 38.55], [-3.52, 9.33, 38.5], [-5.28, 8.75, 36.29], [1.74, 5.24, 35.5], [-3.51, 9.33, 33.82], [-5.86, 10.47, 33.07], [-4.13, 11.1, 30.84], [-5.26, 8.75, 30.9], [-3.53, 9.34, 43.67], [-2.36, 11.68, 43.32], [-1.77, 9.92, 41.53], [-5.28, 2.9, 40.74], [-2.36, 11.67, 38.55], [-0.01, 10.5, 38.5], [-1.77, 9.92, 36.29], [-4.11, 11.09, 35.5], [-0.01, 10.52, 33.82], [-2.35, 11.68, 32.98], [-5.25, 2.9, 30.83], [-1.78, 9.92, 30.8], [-0.02, 10.51, 43.67], [-3.53, 3.49, 43.32], [-2.94, 1.73, 41.53], [-1.77, 4.07, 40.74], [-3.53, 3.48, 38.55], [-1.18, 2.31, 38.5], [-2.94, 1.73, 36.29], [-5.28, 2.9, 35.5], [-1.21, 2.31, 33.84], [-3.53, 3.52, 33.06], [-1.75, 4.15, 30.92], [-2.91, 1.79, 30.43], [-5.87, 4.66, 43.67], [-4.7, 7.0, 43.32], [-4.11, 5.24, 41.53], [-2.94, 7.58, 40.74], [-4.7, 6.99, 38.55], [-2.35, 5.82, 38.5], [-4.11, 5.24, 36.29], [-6.45, 6.41, 35.5], [-2.36, 5.85, 33.83], [-4.69, 6.99, 33.04], [-2.9, 7.57, 30.45], [-4.13, 5.25, 30.89], [-2.36, 5.83, 43.67], [-1.19, 8.17, 43.32], [-0.6, 6.41, 41.53], [0.57, 8.75, 40.74], [-1.19, 8.16, 38.55], [1.16, 6.99, 38.5], [-0.6, 6.41, 36.29], [-2.94, 7.58, 35.5], [1.18, 7.0, 33.84], [-1.16, 8.16, 33.05], [0.58, 8.78, 30.91], [-0.53, 6.4, 30.89], [1.15, 7.0, 43.67], [2.32, 9.34, 43.32], [2.9, 7.58, 41.53], [-0.6, 0.56, 40.74], [2.32, 9.33, 38.55], [-4.69, 12.84, 38.5], [2.91, 7.58, 36.29], [0.57, 8.75, 35.5], [-4.7, 12.84, 33.82], [2.33, 9.33, 33.05], [-0.6, 0.54, 30.9], [2.88, 7.53, 30.43], [-1.19, 2.32, 43.67], [-0.02, 4.66, 43.32], [0.57, 2.9, 41.53], [1.74, 5.24, 40.74], [-0.02, 4.65, 38.55], [-7.03, 8.16, 38.5], [0.57, 2.9, 36.29], [-1.77, 4.07, 35.5], [-7.03, 8.15, 33.83], [-0.01, 4.66, 33.19], [1.72, 5.18, 30.93], [0.5, 2.92, 30.89]], "relaxed_positions_A": [[-4.68, 4.68, 6.73], [-2.34, 7.02, 6.96], [-2.34, 9.35, 9.25], [0.0, 7.02, 9.25], [-0.0, 9.36, 9.19], [-2.34, 7.02, 11.52], [0.0, 9.36, 11.94], [-2.34, 7.02, 14.7], [0.0, 9.36, 15.12], [0.0, 7.02, 17.38], [-2.34, 9.36, 17.38], [-2.34, 7.02, 17.38], [0.0, 9.36, 19.65], [-2.34, 7.02, 20.07], [-4.68, 4.68, 22.82], [-2.34, 7.02, 23.24], [-2.34, 4.68, 25.49], [-4.68, 7.02, 25.46], [-4.67, 4.68, 25.35], [-2.38, 7.06, 27.73], [-0.1, 9.46, 28.13], [-4.68, 9.36, 6.73], [-2.34, 11.7, 6.96], [-7.02, 4.68, 9.25], [0.0, 11.7, 9.25], [-4.68, 4.68, 9.19], [-2.34, 11.7, 11.52], [-4.68, 4.68, 11.94], [-2.34, 11.7, 14.7], [-4.68, 4.68, 15.12], [0.0, 11.7, 17.38], [-7.02, 4.68, 17.38], [-2.34, 11.7, 17.38], [-4.68, 4.68, 19.65], [-2.34, 11.7, 20.07], [-4.68, 9.36, 22.82], [-2.34, 11.7, 23.24], [-2.35, 9.36, 25.41], [-4.67, 11.7, 25.42], [-4.69, 9.36, 25.35], [-2.34, 11.7, 27.6], [-4.79, 4.58, 28.13], [-4.68, 14.04, 6.73], [-7.02, 7.02, 6.96], [-7.02, 9.35, 9.25], [-4.68, 7.02, 9.25], [-4.68, 9.36, 9.19], [-7.02, 7.02, 11.52], [-4.68, 9.36, 11.94], [-7.02, 7.02, 14.7], [-4.68, 9.36, 15.12], [-4.68, 7.02, 17.38], [2.34, 4.68, 17.38], [-7.02, 7.02, 17.38], [-4.68, 9.36, 19.65], [-7.02, 7.02, 20.07], [-9.36, 4.68, 22.82], [-7.02, 7.02, 23.24], [-7.01, 4.67, 25.41], [0.0, 2.34, 25.49], [0.0, 0.01, 25.36], [-6.98, 6.97, 27.73], [-4.56, 9.45, 28.14], [0.0, 4.68, 6.73], [2.34, 7.02, 6.96], [2.34, 9.35, 9.25], [-4.68, 11.7, 9.25], [-4.68, 14.04, 9.19], [2.34, 7.02, 11.52], [4.68, 9.36, 11.94], [2.34, 7.02, 14.7], [4.68, 9.36, 15.12], [-4.68, 11.7, 17.38], [2.34, 9.36, 17.38], [2.34, 7.02, 17.38], [4.68, 9.36, 19.65], [2.34, 7.02, 20.07], [0.0, 4.68, 22.82], [2.34, 7.02, 23.24], [-7.02, 9.36, 25.5], [-0.0, 7.02, 25.5], [-0.0, 4.68, 25.4], [2.39, 7.06, 27.73], [-4.58, 13.94, 28.12], [0.0, 9.36, 6.73], [-2.34, 2.34, 6.96], [-2.34, 4.68, 9.25], [0.0, 2.34, 9.25], [-0.0, 4.68, 9.19], [-2.34, 2.34, 11.52], [0.0, 4.68, 11.94], [-2.34, 2.34, 14.7], [0.0, 4.68, 15.12], [0.0, 2.34, 17.38], [-2.34, 4.68, 17.38], [-2.34, 2.34, 17.38], [0.0, 4.68, 19.65], [-2.34, 2.34, 20.07], [0.0, 9.36, 22.82], [-2.34, 2.34, 23.24], [2.34, 9.36, 25.46], [-0.01, 11.69, 25.42], [-0.0, 9.34, 25.36], [-2.39, 2.3, 27.73], [-0.0, 4.67, 28.38], [-4.69, 12.85, 43.7], [-8.2, 5.83, 43.35], [-7.62, 4.08, 41.56], [-6.45, 6.41, 40.76], [-8.2, 5.83, 38.58], [-5.86, 4.66, 38.53], [-7.61, 4.08, 36.32], [-0.6, 0.57, 35.53], [-5.87, 4.67, 33.87], [-8.22, 5.84, 33.03], [-6.47, 6.43, 30.47], [-7.59, 4.1, 30.81], [-7.03, 8.17, 43.7], [-5.86, 10.51, 43.35], [-5.28, 8.76, 41.56], [-4.11, 11.09, 40.76], [-5.86, 10.51, 38.58], [-3.52, 9.34, 38.53], [-5.28, 8.76, 36.32], [1.74, 5.25, 35.53], [-3.51, 9.33, 33.87], [-5.85, 10.48, 33.03], [-4.14, 11.11, 30.82], [-5.28, 8.76, 30.89], [-3.52, 9.34, 43.7], [-2.35, 11.68, 43.35], [-1.77, 9.92, 41.56], [-5.28, 2.9, 40.76], [-2.35, 11.67, 38.58], [-0.01, 10.51, 38.53], [-1.77, 9.92, 36.32], [-4.11, 11.1, 35.53], [-0.01, 10.52, 33.86], [-2.35, 11.68, 32.94], [-5.24, 2.89, 30.82], [-1.79, 9.9, 30.81], [-0.01, 10.51, 43.7], [-3.52, 3.49, 43.35], [-2.94, 1.74, 41.56], [-1.77, 4.07, 40.76], [-3.52, 3.49, 38.58], [-1.18, 2.32, 38.53], [-2.94, 1.74, 36.32], [-5.28, 2.91, 35.53], [-1.21, 2.31, 33.87], [-3.53, 3.52, 33.03], [-1.74, 4.14, 30.93], [-2.91, 1.77, 30.47], [-5.86, 4.66, 43.7], [-4.69, 7.0, 43.35], [-4.11, 5.25, 41.56], [-2.94, 7.58, 40.76], [-4.69, 7.0, 38.58], [-2.35, 5.83, 38.53], [-4.11, 5.25, 36.32], [-6.45, 6.42, 35.53], [-2.37, 5.85, 33.88], [-4.69, 7.0, 33.0], [-2.92, 7.57, 30.47], [-4.1, 5.24, 30.89], [-2.35, 5.83, 43.7], [-1.18, 8.17, 43.35], [-0.6, 6.42, 41.56], [0.57, 8.75, 40.76], [-1.18, 8.17, 38.58], [1.16, 7.0, 38.53], [-0.6, 6.42, 36.32], [-2.94, 7.59, 35.53], [1.18, 7.01, 33.87], [-1.16, 8.16, 33.02], [0.56, 8.75, 30.88], [-0.53, 6.39, 30.92], [1.16, 7.0, 43.7], [2.33, 9.34, 43.35], [2.91, 7.59, 41.56], [-0.6, 0.57, 40.76], [2.32, 9.34, 38.58], [-4.69, 12.85, 38.53], [2.91, 7.59, 36.32], [0.57, 8.76, 35.53], [-4.69, 12.84, 33.86], [2.33, 9.34, 32.99], [-0.59, 0.58, 30.88], [2.89, 7.55, 30.47], [-1.18, 2.32, 43.7], [-0.01, 4.66, 43.35], [0.57, 2.91, 41.56], [1.74, 5.24, 40.76], [-0.01, 4.66, 38.58], [-7.03, 8.17, 38.53], [0.57, 2.91, 36.32], [-1.77, 4.08, 35.53], [-7.01, 8.16, 33.88], [-0.01, 4.66, 33.19], [1.72, 5.19, 30.93], [0.51, 2.93, 30.92]], "largest_force_eV_per_A": 0.012}, "run_times": ["structure search with the learned potential PET-MAD and D3 (201 atoms): 367 s on 16 vCPUs (AMD EPYC).", "r²SCAN+rVV10 potentials and edges of a bulk crystal in our DFT code (7 atoms): 9 s on 16 vCPUs (AMD EPYC).", "HSE06 band edges of a bulk crystal in our DFT code (7 atoms): 9 s on 16 vCPUs (AMD EPYC).", "r²SCAN+rVV10 relaxation of a slab in our DFT code, 5 runs (96 to 201 atoms): 36 to 1,113 s each on 16 vCPUs (AMD EPYC, Intel Xeon).", "r²SCAN+rVV10 single point of a slab in our DFT code, 2 runs (201 atoms): 544 to 567 s each on 60 vCPUs (AMD EPYC, Intel Xeon).", "r²SCAN+rVV10 single point of a slab in our DFT code, 3 runs (96 to 105 atoms): 111 to 526 s each on 16 vCPUs (AMD EPYC, Intel Xeon)."]}